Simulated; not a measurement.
{"material": "P6/mmm NbB₂(11-20) on P2₁/c HfO₂(10-1)", "family": "metals on semiconductors and insulators", "design": {"substrate": "HfO2", "film": "NbB2", "fit": 1}, "method": "One abrupt interface between two stoichiometric slabs in vacuum, at 0 K, with the film strained to the substrate. Indices are on the axes of each space group's standard setting. Each crystal was relaxed beforehand in r²SCAN+rVV10 in VASP. The learned potential PET-MAD ranked its faces and endings, and with D3 chose the arrangement, and but for magnetic metals and some other magnets set the film's thinning and inner displacements and each slab's far face, which DFT holds as they are. r²SCAN+rVV10 in our DFT code (PAW, 480 eV, dipole correction) relaxed up to 6 Å on each side of the interface, and the same atoms of each slab alone, for up to three pairs of endings. The values are those of the pair with the highest work of separation less the cost of its two cuts, which is the potential's less what the bare slabs gain in DFT. Band edges are those of the unstrained bulk crystals in HSE06, plus any spin–orbit shift from r²SCAN in VASP, lined up by the atoms' potentials in each slab's middle, and followed to the interface along any field there.", "check_against_measurements": {"summary": "The barriers were compared with published measurements on 249 pairs, whatever face was measured and with a pair's two barriers related by its measured gap, and were 0.45 eV off for electrons and 0.53 for holes (root mean square), with the largest misses on wide gaps. Their differences between two substrates under one metal beat predicting none, though for electrons only narrowly without the gaps of over 5 eV, but those between two metals on one substrate didn't: they were 0.44 eV off against 0.38, though 70% of those measured at 0.2 eV or more had the right sign. The works were compared with those of 62 pairs, mostly from liquid drops on ceramics or glass and then raised by 28% (the median by which the solid metals' calculated surface energies exceed their liquids' measured surface tensions), and were 0.76 J/m² too high on average, most of all on nitrides, SiC and diamond, and their differences were worse than predicting none (1.04 against 0.54 J/m²). The dipole is unchecked. Where two metals' barriers were calculated to differ by 0.65 eV or more, the measured difference was typically a third of that, so a ranking of metals is the calculation's, and may not hold in real contacts. The 25 electron barriers that were calculated at 0.6 eV or less, with 1.5 eV or more for holes, were 0.5 eV too low on average. About a fifth of the library was added after this comparison: most of its magnets, ordered alloys and semimetals, every crystal of over 24 atoms, and those with Pr, Nd or a noble gas. Eleven electron barriers with those metals, seven of them Cr's, were then 0.77 eV off, or 0.43 without Cr on BN, which was 2.2 eV too low. Three more were stopped unfinished.", "properties": {"electron barrier": {"bar": "missed, with an error in a change of substrate of 0.63 eV, against a bar of 0.40 and 1.31 for predicting no change", "least_change_taken_as_resolved": "0.65 eV"}, "hole barrier": {"bar": "missed, with an error in a change of substrate of 0.80 eV, against a bar of 0.40 and 1.71 for predicting no change", "least_change_taken_as_resolved": "0.8 eV"}}, "failed": {"a barrier's change between two metals on one substrate": "an error of 0.44 eV, against a bar of 0.40 and 0.38 for predicting no change", "work of separation": "an error in a change of 1.04 J/m², against a bar of 0.45 and 0.54 for predicting no change"}}, "known_limit": "Against measurements of liquid metals on crystals with a gap, this method's works of separation did worse than predicting no change. They are those of ideal, clean faces, and can be many times the measured ones, above all on diamond, SiC and nitrides.", "warnings": ["Nothing tests how far the two crystals would react in time, or whether this interface could be grown. Other faces, endings or oxygen contents can give very different values."], "caution": "Some of these results are doubtful; see the notes after them.", "substrate": {"formula": "HfO2", "space_group": "P2_1/c", "lattice_lengths_A": [5.093, 5.17, 5.267], "face": "(10-1)", "cells_in_the_ending": 1, "outer_planes_before_relaxing": "O, HfO at 0.7 Å, HfO at 1.1 Å, O₂ at 1.9 Å (the cut goes through a plane of O₂, and leaves it partly filled, with O)", "on_the_relaxed_bare_face": "each element's outermost atom lies at a depth of 0.0 Å for O and 1.0 Å for Hf", "hse06_gap_eV": 5.67, "r2scan_rvv10_gap_without_spin_orbit_coupling_eV": 4.57, "spin_orbit_coupling_included": true, "bare_ionisation_energy_eV": 7.58, "bare_electron_affinity_eV": 1.91}, "film": {"formula": "NbB2", "space_group": "P6/mmm", "lattice_lengths_A": [3.098, 3.098, 3.32], "face": "(11-20)", "cells_in_the_ending": 1, "outer_planes_before_relaxing": "NbB₂, NbB₂ at 1.5 Å", "on_the_relaxed_bare_face": "each element's outermost atom lies at a depth of 0.0 Å for B and 0.1 Å for Nb", "note": "The lattice lengths are the unstrained crystal's, and the bare levels the strained film's.", "bare_work_function_eV": 4.69}, "fit": "2 cells of NbB₂(11-20) on 1 of HfO₂(10-1), with [1-100] along [010], in 34.6 Å² and 108 atoms; the film is strained by +0.9% and −3.6% in the plane and +0.6% along its normal", "values": {"electron_barrier_eV": 2.18, "hole_barrier_eV": 3.48, "work_of_separation_J_per_m2": 2.35, "shortest_distance_across_A": 1.93, "interface_dipole_eV": 0.6}, "standard_errors": {}, "definitions": {"electron_barrier_eV": "The substrate's conduction edge less the Fermi level.", "hole_barrier_eV": "The Fermi level less the substrate's valence edge.", "work_of_separation_J_per_m2": "The energy to part the interface into two relaxed slabs, with the film still strained.", "shortest_distance_across_A": "The shortest distance between an atom of the substrate and one of the film.", "interface_dipole_eV": "How far joining raises the film's levels against the substrate's, from where a common vacuum level puts them."}, "search": ["the learned potential PET-MAD, with D3's dispersion, relaxed 32 placings, and has a work of separation of 2.36 J/m² for this one", "HfO₂ ends, before relaxing and in one cell of its face, in O, HfO at 0.7 Å, HfO at 1.1 Å, O₂ at 1.9 Å (the cut goes through a plane of O₂, and leaves it partly filled, with O)", "NbB₂ ends, before relaxing and in one cell of its face, in NbB₂, NbB₂ at 1.5 Å"], "other_endings": [], "bonding": "shortest distance across 1.93 Å (Nb–O, the film's atom first); contacts within 1.17 times their covalent radii and 0.7 Å of both atoms' shortest: Nb–O 5.8 per nm² at 1.93–2.18 Å, B–Hf 5.8 per nm² at 2.43–2.69 Å", "structure": {"cell_A": [[5.17, 0.0, 0.0], [0.0, 6.701, 0.0], [0.0, 0.0, 46.08]], "symbols": "O Hf O O Hf O O Hf O O Hf O O Hf O O Hf O O Hf O O Hf O O Hf O O Hf O O Hf O O Hf O O Hf O O Hf O O Hf O O Hf O O Hf O O Hf O O Hf O O Hf O Nb B B Nb B B Nb B B Nb B B Nb B B Nb B B Nb B B Nb B B Nb B B Nb B B Nb B B Nb B B Nb B B Nb B B Nb B B Nb B B", "substrate_atoms": 60, "positions_from_the_learned_potential_A": [[4.76, 5.87, 7.0], [5.0, 0.94, 7.93], [3.95, 2.89, 7.9], [1.23, 2.55, 8.12], [0.09, 4.4, 8.31], [0.97, 6.37, 8.96], [3.5, 0.72, 9.16], [2.74, 2.69, 9.6], [3.85, 4.68, 9.81], [1.33, 4.21, 10.15], [2.38, 6.15, 10.36], [1.71, 1.39, 10.89], [4.29, 2.51, 11.08], [4.95, 4.4, 11.72], [3.93, 6.39, 11.87], [1.25, 5.92, 12.14], [0.21, 1.22, 12.25], [0.85, 3.14, 12.91], [3.43, 4.24, 13.08], [2.8, 6.17, 13.71], [3.84, 1.45, 13.85], [1.33, 0.97, 14.11], [2.37, 2.94, 14.25], [1.74, 4.88, 14.89], [4.32, 5.98, 15.05], [4.96, 1.21, 15.69], [3.92, 3.19, 15.83], [1.25, 2.71, 16.09], [0.21, 4.68, 16.23], [0.85, 6.62, 16.86], [3.43, 1.02, 17.03], [2.8, 2.96, 17.66], [3.84, 4.93, 17.8], [1.33, 4.45, 18.06], [2.37, 6.43, 18.2], [1.74, 1.66, 18.84], [4.32, 2.76, 19.0], [4.96, 4.7, 19.63], [3.92, 6.67, 19.77], [1.25, 6.19, 20.04], [0.21, 1.47, 20.18], [0.85, 3.4, 20.81], [3.43, 4.5, 20.97], [2.78, 6.43, 21.61], [3.85, 1.69, 21.78], [1.32, 1.25, 22.04], [2.37, 3.22, 22.14], [1.65, 5.11, 22.72], [4.18, 6.27, 23.12], [4.98, 1.47, 23.6], [3.92, 3.38, 23.74], [1.31, 3.0, 24.05], [0.19, 4.93, 24.19], [1.03, 0.1, 24.57], [3.76, 1.41, 25.31], [2.76, 3.25, 25.62], [3.78, 5.08, 25.61], [1.25, 4.75, 26.1], [2.49, 6.64, 25.93], [1.45, 1.79, 26.38], [3.66, 4.95, 39.02], [1.92, 6.63, 39.08], [0.23, 6.63, 39.08], [1.07, 4.96, 37.58], [4.52, 6.63, 37.55], [2.79, 6.63, 37.55], [3.66, 4.96, 36.0], [1.93, 6.63, 35.99], [0.21, 6.63, 36.0], [1.07, 4.96, 34.45], [4.52, 6.63, 34.45], [2.79, 6.63, 34.45], [3.66, 4.96, 32.89], [1.94, 6.63, 32.9], [0.21, 6.63, 32.9], [1.07, 4.95, 31.36], [4.52, 6.63, 31.36], [2.79, 6.63, 31.35], [3.67, 4.96, 29.79], [1.92, 6.62, 29.79], [0.21, 6.62, 29.79], [1.07, 4.93, 28.21], [4.5, 6.64, 28.28], [2.81, 6.6, 28.3], [3.66, 1.6, 39.02], [1.92, 3.28, 39.08], [0.23, 3.28, 39.08], [1.07, 1.61, 37.58], [4.52, 3.28, 37.55], [2.79, 3.28, 37.55], [3.66, 1.61, 36.0], [1.93, 3.28, 35.99], [0.21, 3.28, 36.0], [1.07, 1.61, 34.45], [4.52, 3.28, 34.45], [2.79, 3.28, 34.45], [3.66, 1.61, 32.89], [1.94, 3.28, 32.9], [0.21, 3.28, 32.9], [1.07, 1.61, 31.36], [4.52, 3.28, 31.36], [2.79, 3.28, 31.35], [3.66, 1.61, 29.79], [1.93, 3.29, 29.78], [0.21, 3.29, 29.79], [1.07, 1.62, 28.25], [4.5, 3.28, 28.27], [2.84, 3.32, 28.29]], "relaxed_positions_A": [[4.76, 5.87, 7.0], [5.0, 0.94, 7.93], [3.95, 2.89, 7.9], [1.23, 2.55, 8.12], [0.09, 4.4, 8.31], [0.97, 6.37, 8.96], [3.5, 0.72, 9.16], [2.74, 2.69, 9.6], [3.85, 4.68, 9.81], [1.33, 4.21, 10.15], [2.38, 6.15, 10.36], [1.71, 1.39, 10.89], [4.29, 2.51, 11.08], [4.95, 4.4, 11.72], [3.93, 6.39, 11.87], [1.25, 5.92, 12.14], [0.21, 1.22, 12.25], [0.85, 3.14, 12.91], [3.43, 4.24, 13.08], [2.8, 6.17, 13.71], [3.84, 1.45, 13.85], [1.33, 0.97, 14.11], [2.37, 2.94, 14.25], [1.74, 4.88, 14.89], [4.32, 5.98, 15.05], [4.96, 1.21, 15.69], [3.92, 3.19, 15.83], [1.25, 2.71, 16.09], [0.21, 4.68, 16.23], [0.85, 6.62, 16.86], [3.43, 1.02, 17.03], [2.8, 2.96, 17.66], [3.84, 4.93, 17.8], [1.33, 4.45, 18.06], [2.37, 6.43, 18.2], [1.74, 1.66, 18.84], [4.32, 2.76, 19.0], [4.96, 4.7, 19.63], [3.92, 6.67, 19.77], [1.25, 6.19, 20.04], [0.21, 1.47, 20.18], [0.85, 3.4, 20.81], [3.43, 4.5, 20.97], [2.78, 6.43, 21.63], [3.85, 1.69, 21.77], [1.34, 1.25, 22.02], [2.37, 3.22, 22.15], [1.66, 5.11, 22.72], [4.2, 6.28, 23.1], [4.98, 1.48, 23.6], [3.92, 3.39, 23.72], [1.3, 3.0, 24.05], [0.19, 4.94, 24.2], [1.03, 0.12, 24.56], [3.75, 1.41, 25.26], [2.75, 3.26, 25.62], [3.78, 5.09, 25.59], [1.28, 4.77, 26.07], [2.49, 6.64, 25.92], [1.49, 1.78, 26.39], [3.64, 4.96, 39.07], [1.9, 6.64, 39.13], [0.21, 6.64, 39.13], [1.05, 4.96, 37.63], [4.5, 6.64, 37.6], [2.77, 6.64, 37.6], [3.64, 4.96, 36.04], [1.91, 6.64, 36.04], [0.19, 6.64, 36.04], [1.05, 4.96, 34.5], [4.5, 6.64, 34.5], [2.77, 6.64, 34.49], [3.64, 4.96, 32.91], [1.92, 6.64, 32.94], [0.19, 6.64, 32.94], [1.05, 4.97, 31.4], [4.5, 6.64, 31.39], [2.77, 6.64, 31.38], [3.65, 4.96, 29.82], [1.9, 6.63, 29.82], [0.19, 6.63, 29.82], [1.04, 4.92, 28.23], [4.48, 6.64, 28.29], [2.79, 6.6, 28.33], [3.64, 1.61, 39.07], [1.9, 3.29, 39.13], [0.21, 3.29, 39.13], [1.05, 1.61, 37.63], [4.5, 3.29, 37.6], [2.77, 3.29, 37.6], [3.64, 1.61, 36.04], [1.91, 3.29, 36.04], [0.19, 3.29, 36.04], [1.05, 1.61, 34.5], [4.5, 3.29, 34.5], [2.77, 3.29, 34.49], [3.63, 1.61, 32.91], [1.92, 3.29, 32.94], [0.19, 3.29, 32.94], [1.05, 1.61, 31.39], [4.5, 3.29, 31.39], [2.77, 3.29, 31.39], [3.63, 1.62, 29.81], [1.91, 3.3, 29.81], [0.19, 3.29, 29.82], [1.05, 1.64, 28.27], [4.48, 3.29, 28.29], [2.82, 3.34, 28.31]], "largest_force_eV_per_A": 0.025}, "notes_on_the_results": {"warnings": ["HfO₂'s bare levels, and so the dipole, are those of its partly filled plane, and may be far from a real surface's. So may the line-up, where the crystals hardly bond."]}, "run_times": ["structure search with the learned potential PET-MAD and D3 (108 atoms): 252 s on 16 vCPUs (AMD EPYC).", "r²SCAN+rVV10 potentials and edges of a bulk crystal in our DFT code (12 atoms): 13 s on 16 vCPUs (AMD EPYC).", "HSE06 band edges of a bulk crystal in our DFT code (12 atoms): 9 s on 16 vCPUs (AMD EPYC).", "r²SCAN+rVV10 relaxation of a slab in our DFT code, 3 runs (48 to 108 atoms): 37 to 598 s each on 16 vCPUs (AMD EPYC, Intel Xeon).", "r²SCAN+rVV10 single point of a slab in our DFT code, 3 runs (48 to 108 atoms): 27 to 442 s each on 16 vCPUs (AMD EPYC, Intel Xeon)."]}